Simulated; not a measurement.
{"series": "Core-level shifts of the host's atoms around a guest on a site of In next to O on a site of P in zinc-blende InP", "what_changes": "the guest and the charge, and with them at times the shape or the kind of site", "about": "These values are gathered from the members' own records, and the series may have further members that aren't given here. A pair of members is compared in the methods that have both. The methods disagree on it if two put it in opposite orders, each by more than any stated margin, and it's otherwise too close to tell if one is within that margin. Signs are counted likewise. A percentage is null where the mean size is within the margin. Agreement between methods doesn't show that they're right.", "quantities": [{"quantity": "the P 2p shift of any P that is bonded to H, or else of the defect's own P, or else of the one whose bonds it changes most, or if our count of bonds finds none, of the one within 5.5 Å that has the largest initial-state shift, against its own site in the perfect crystal (or, if it's on none, the mean of the sites), in eV", "methods_and_checks": ["Each is a ΔSCF shift in VASP, with a whole core hole, on r²SCAN's structure in a cell of 216 sites, and is positive for a higher binding energy. A small v is a vacancy. This method missed its lab check: r²SCAN's shifts of hosts' atoms were a mean 56% off those measured for the same bonds at surfaces, at interfaces and in films, mostly too large at charged defects and too small at neutral ones, and its shifts of guests were 89% off. That of Si–H in silicon had the wrong sign, and no metal's line was checked. In our tests on a few gas molecules, the frozen core of this PAW file for P made P 2p shifts about 8% larger than all-electron ΔSCF's in PySCF. With one k-point, atoms that should be alike beside a deep defect in silicon can differ in their places and shifts, and the most shifted of them is the one given. This host's narrow gap probably gives it the same error."], "members": [{"member": "Be_In–O_P(+2)", "note": "The P is on or near a site of its own, 1.6 Å from the nearest part of the defect, and has 1 O at 1.61 Å and 3 In at 2.55 to 2.60 Å.", "r²SCAN": 1.78, "HSE06": 1.76, "PBEsol": 1.65}, {"member": "Cd_In–O_P(0)", "note": "The P is on or near a site of its own, 2.5 Å from the nearest part of the defect, and has 3 In at 2.53 to 2.56 Å and 1 Cd at 2.54 Å. In r²SCAN an atom of Cd_In–O_P(0) moved 0.46 Å from the start, which was HSE06's shape, so the two functionals may differ on its structure.", "r²SCAN": -0.22, "HSE06": -0.24, "PBEsol": -0.19}, {"member": "Mg_In–O_P(0)", "note": "The P is on or near a site of its own, 2.6 Å from the nearest part of the defect, and has 3 In at 2.53 to 2.56 Å and 1 Mg at 2.57 Å.", "r²SCAN": -0.36, "HSE06": -0.38, "PBEsol": -0.34}], "agreement": {"margin": 0.1, "all methods": {"on_each_member's_sign": {"agree": 3, "disagree": 0}, "on_each_pair's_order": {"agree": 3, "disagree": 0}}, "HSE06 against r²SCAN": {"on_each_member's_sign": {"agree": 3, "disagree": 0}, "on_each_pair's_order": {"agree": 3, "disagree": 0}, "mean_difference": -0.02, "mean_absolute_difference_as_percent_of_the_mean_size": 2.5, "mean_absolute_difference_in_changes_between_members_as_percent_of_their_mean_size": 0.0}, "PBEsol against r²SCAN": {"on_each_member's_sign": {"agree": 3, "disagree": 0}, "on_each_pair's_order": {"agree": 3, "disagree": 0}, "mean_difference": -0.0267, "mean_absolute_difference_as_percent_of_the_mean_size": 7.6, "mean_absolute_difference_in_changes_between_members_as_percent_of_their_mean_size": 7.5}}}]}